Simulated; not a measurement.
{"formula": "MgGa2P2", "space_group": "P6_3/mmc", "property": "Bader charges", "method": {"name": "r²SCAN, with Bader's analysis of the density", "program": "our DFT code", "known_error": "In our tests on over 100 crystals, our DFT code's and VASP's mean charges of an element differed by 0.01 e in the median, and by about 0.3 e at most, in perchlorates, where our DFT code's match a calculation with all the electrons."}, "notes": ["A Bader charge is not an oxidation state: in a salt it's usually smaller, and in an alloy it also counts how the atoms share the space.", "Our own script averages the atoms' charges, and gives any maximum of the density on a bond between two like atoms of a non-metal or metalloid to those atoms.", "Electrons between the atoms, as in an electride, count as an atom's unless the density has a maximum there."], "structure": {"cell": {"a": 3.736, "c": 15.901}, "sites": [["Mg", "2a", 0, 0, 0], ["Ga", "4f", "1/3", "2/3", 0.173], ["P", "4f", "1/3", "2/3", 0.6063]], "relaxed_in": "r²SCAN", "starting_structure": "a guess, made by putting other elements into another crystal's structure, and relaxing or resizing it with learned potentials"}, "values": {"mean_charges_e": {"Mg": 1.67, "Ga": 0.65, "P": -1.48}, "mean_basin_volumes_Å3": {"Mg": 6.2, "Ga": 17.0, "P": 27.9}}, "ground_state": {"method": "r²SCAN", "program": "our DFT code", "energy_above_hull_meV_per_atom": 73, "magnetic_order": "none"}, "run_times": {"this_property": ["Our DFT code, r²SCAN single point with Bader charges (10 atoms, 676 k-points): 19 s on 4 vCPUs (AMD EPYC)."]}}